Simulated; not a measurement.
{"formula": "Pd4SiP", "space_group": "Pnma", "property": "orbital make-up of the electronic states", "method": {"name": "r²SCAN, with Löwdin's projections of the states", "program": "our DFT code", "known_error": "In our tests on 61 crystals, our DFT code and VASP agreed within 0.05 eV on a centre and 1 point on a share nine times in ten, but another choice of orbitals often changes a share by 10 to 60% of itself, and typically moves a centre by 0.1 eV, or by 0.3 for an early metal's d and 0.7 for a metal's p."}, "notes": ["Our DFT code projects the states on free atoms' orbitals, made orthogonal by Löwdin's method, and our own script averages over energy, so counts and shares are approximate.", "A shell's centre is the mean energy of the middle 80% of its filled states, over all its element's atoms, and its marks are the means around their 10% and 90% points. Its count includes its share of the bonds, so a formally empty shell has one too.", "Energies are from the Fermi level, and states are counted down to −12 eV, or −17 for Si 3p and P 3p. A shell may have gaps between its marks, so its centre is a mean and needn't be a level. Weight in a distant band can pull a mark far out, and the centre too.", "Densities of states are of both spins, and are converged to about 5%, except beside narrow peaks and in dips. Those at the Fermi level are averaged over about 0.1 eV, so beside a steep edge they take in its tail.", "The rest of the states lies in shells that aren't named, such as most elements' outer s, or in no orbital, as between the atoms. Most metals' empty p shells aren't projected on, so their neighbours' counts and shares take in part of that weight."], "values": {"filled_shells": {"Pd 4d": {"electrons_per_atom": 9.2, "centre_eV": -3.95, "lower_mark_eV": -6.2, "upper_mark_eV": -2.0}, "Si 3p": {"electrons_per_atom": 2.8, "centre_eV": -4.98, "lower_mark_eV": -7.1, "upper_mark_eV": -1.2}, "P 3p": {"electrons_per_atom": 3.5, "centre_eV": -5.0, "lower_mark_eV": -7.2, "upper_mark_eV": -1.0}}, "states_at_the_fermi_level_per_eV_per_atom": 0.35, "mean_states_per_eV_per_atom_in_ranges_from_the_fermi_level": {"−1.5 to 0 eV": 0.3, "−0.3 to 0 eV": 0.25, "0 to 0.3 eV": 0.43, "0 to 1.5 eV": 0.37}, "shares_at_the_fermi_level_percent": {"Pd 4d": 47, "P 3p": 25, "Si 3p": 12, "the rest": 17}, "states_at_the_fermi_level_per_eV_per_atom_of_its_element": {"Pd 4d": 0.25, "Si 3p": 0.24, "P 3p": 0.53}}, "structure": {"cell": {"a": 6.393, "b": 3.557, "c": 15.1}, "sites": [["Pd", "4c", 0.0134, 0.25, 0.0733], ["Pd", "4c", 0.0825, 0.25, 0.7849], ["Pd", "4c", 0.0948, 0.25, 0.3425], ["Pd", "4c", 0.1401, 0.25, 0.5447], ["Si", "4c", 0.2542, 0.25, 0.94], ["P", "4c", 0.2361, 0.25, 0.1951]], "relaxed_in": "r²SCAN", "starting_structure": "a guess, made by putting other elements into another crystal's structure, and relaxing or resizing it with learned potentials"}, "ground_state": {"method": "r²SCAN", "program": "our DFT code", "energy_above_hull_meV_per_atom": 10, "magnetic_order": "none"}, "notes_on_the_results": {"notes": ["Within 1.5 eV of the Fermi level the density of states, per eV and atom and averaged over about 0.1 eV, is highest (0.57) at the lower end of that range. Within 1.5 eV of the Fermi level it is lowest (0.21) at −0.35 eV."]}, "run_times": {"this_property": ["Our DFT code, r²SCAN single point with density of states (24 atoms, 180 k-points, 990-point k-mesh for the density of states): 2.4 min on 16 vCPUs (Intel Xeon)."]}}